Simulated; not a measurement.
{"material": "P-31m Ta₂N(10-10) on P2₁/m HfS₃(001)", "family": "metals on semiconductors and insulators", "design": {"substrate": "HfS3", "film": "Ta2N", "fit": 1}, "method": "One abrupt interface between two stoichiometric slabs in vacuum, at 0 K, with the film strained to the substrate. Indices are on the axes of each space group's standard setting. Each crystal was relaxed beforehand in r²SCAN+rVV10 in VASP. The learned potential PET-MAD ranked its faces and endings, and with D3 chose the arrangement, and but for magnetic metals and some other magnets set the film's thinning and inner displacements and each slab's far face, which DFT holds as they are. r²SCAN+rVV10 in our DFT code (PAW, 480 eV, dipole correction) relaxed up to 6 Å on each side of the interface, and the same atoms of each slab alone, for up to three pairs of endings. The values are those of the pair with the highest work of separation less the cost of its two cuts, which is the potential's less what the bare slabs gain in DFT. Band edges are those of the unstrained bulk crystals in HSE06, plus any spin–orbit shift from r²SCAN in VASP, lined up by the atoms' potentials in each slab's middle, and followed to the interface along any field there.", "check_against_measurements": {"summary": "The barriers were compared with published measurements on 249 pairs, whatever face was measured and with a pair's two barriers related by its measured gap, and were 0.45 eV off for electrons and 0.53 for holes (root mean square), with the largest misses on wide gaps. Their differences between two substrates under one metal beat predicting none, though for electrons only narrowly without the gaps of over 5 eV, but those between two metals on one substrate didn't: they were 0.44 eV off against 0.38, though 70% of those measured at 0.2 eV or more had the right sign. The works were compared with those of 62 pairs, mostly from liquid drops on ceramics or glass and then raised by 28% (the median by which the solid metals' calculated surface energies exceed their liquids' measured surface tensions), and were 0.76 J/m² too high on average, most of all on nitrides, SiC and diamond, and their differences were worse than predicting none (1.04 against 0.54 J/m²). The dipole is unchecked. Where two metals' barriers were calculated to differ by 0.65 eV or more, the measured difference was typically a third of that, so a ranking of metals is the calculation's, and may not hold in real contacts. The 25 electron barriers that were calculated at 0.6 eV or less, with 1.5 eV or more for holes, were 0.5 eV too low on average. About a fifth of the library was added after this comparison: most of its magnets, ordered alloys and semimetals, every crystal of over 24 atoms, and those with Pr, Nd or a noble gas. Eleven electron barriers with those metals, seven of them Cr's, were then 0.77 eV off, or 0.43 without Cr on BN, which was 2.2 eV too low. Three more were stopped unfinished.", "properties": {"electron barrier": {"bar": "missed, with an error in a change of substrate of 0.63 eV, against a bar of 0.40 and 1.31 for predicting no change", "least_change_taken_as_resolved": "0.65 eV"}, "hole barrier": {"bar": "missed, with an error in a change of substrate of 0.80 eV, against a bar of 0.40 and 1.71 for predicting no change", "least_change_taken_as_resolved": "0.8 eV"}}, "failed": {"a barrier's change between two metals on one substrate": "an error of 0.44 eV, against a bar of 0.40 and 0.38 for predicting no change", "work of separation": "an error in a change of 1.04 J/m², against a bar of 0.45 and 0.54 for predicting no change"}}, "known_limit": "Against measurements of liquid metals on crystals with a gap, this method's works of separation did worse than predicting no change. They are those of ideal, clean faces, and can be many times the measured ones, above all on diamond, SiC and nitrides.", "warnings": ["Nothing tests how far the two crystals would react in time, or whether this interface could be grown. Other faces, endings or oxygen contents can give very different values."], "caution": "Some of these results are doubtful; see the notes after them.", "substrate": {"formula": "HfS3", "space_group": "P2_1/m", "lattice_lengths_A": [5.096, 3.591, 8.996], "face": "(001)", "cells_in_the_ending": 1, "outer_planes_before_relaxing": "S₂, Hf at 1.6 Å, S at 2.5 Å", "on_the_relaxed_bare_face": "each element's outermost atom lies at a depth of 0.0 Å for S and 1.6 Å for Hf", "hse06_gap_eV": 1.94, "r2scan_rvv10_gap_without_spin_orbit_coupling_eV": 1.41, "spin_orbit_coupling_included": true, "bare_ionisation_energy_eV": 6.54, "bare_electron_affinity_eV": 4.6}, "film": {"formula": "Ta2N", "space_group": "P-31m", "lattice_lengths_A": [5.279, 5.279, 4.923], "face": "(10-10)", "cells_in_the_ending": 1, "outer_planes_before_relaxing": "Ta₂N, Ta₂N at 1.5 Å", "on_the_relaxed_bare_face": "each element's outermost atom lies at a depth of 0.0 Å for N and 0.1 Å for Ta", "note": "The lattice lengths are the unstrained crystal's, and the bare levels the strained film's.", "bare_work_function_eV": 4.24}, "fit": "2 cells of Ta₂N(10-10) on 3 of HfS₃(001), with [0001] along [100], in 54.9 Å² and 126 atoms; the film is strained by +3.5% and +2.0% in the plane and −2.5% along its normal", "values": {"electron_barrier_eV": 0.16, "hole_barrier_eV": 1.78, "work_of_separation_J_per_m2": 2.04, "shortest_distance_across_A": 2.52, "interface_dipole_eV": -0.52}, "standard_errors": {"electron_barrier_eV": 0.2, "hole_barrier_eV": 0.2, "interface_dipole_eV": 0.2}, "definitions": {"electron_barrier_eV": "The substrate's conduction edge less the Fermi level.", "hole_barrier_eV": "The Fermi level less the substrate's valence edge.", "work_of_separation_J_per_m2": "The energy to part the interface into two relaxed slabs, with the film still strained.", "shortest_distance_across_A": "The shortest distance between an atom of the substrate and one of the film.", "interface_dipole_eV": "How far joining raises the film's levels against the substrate's, from where a common vacuum level puts them.", "standard_errors": "Rough allowances for tied endings, a field in a slab, charge in r²SCAN's bands or a semimetal's gap on the k-mesh. They aren't statistical, and leave out the method's own error."}, "search": ["the learned potential PET-MAD, with D3's dispersion, relaxed 32 placings, and has a work of separation of 2.29 J/m² for this one", "HfS₃ ends, before relaxing and in one cell of its face, in S₂, Hf at 1.6 Å, S at 2.5 Å", "Ta₂N ends, before relaxing and in one cell of its face, in Ta₂N, Ta₂N at 1.5 Å"], "other_endings": [], "bonding": "shortest distance across 2.52 Å (Ta–S, the film's atom first); contacts within 1.17 times their covalent radii and 0.7 Å of both atoms' shortest: Ta–S 14.6 per nm² at 2.52–2.67 Å", "structure": {"cell_A": [[0.0, 5.096, 0.0], [-10.773, 0.0, 0.0], [0.0, 0.0, 51.2]], "symbols": "S S Hf S S Hf S S S S Hf S S Hf S S S S Hf S S Hf S S S S Hf S S Hf S S S S Hf S S Hf S S S S Hf S S Hf S S S S Hf S S Hf S S S S Hf S S Hf S S S S Hf S S Hf S S Ta Ta N Ta Ta N Ta Ta N Ta Ta N Ta Ta N Ta Ta N Ta Ta N Ta Ta N Ta Ta N Ta Ta N Ta Ta N Ta Ta N Ta Ta N Ta Ta N Ta Ta N Ta Ta N Ta Ta N Ta Ta N", "substrate_atoms": 72, "positions_from_the_learned_potential_A": [[-6.28, 4.94, 6.83], [-6.29, 1.92, 6.84], [-4.49, 0.88, 8.39], [-4.49, 3.43, 9.29], [-6.29, 0.87, 10.23], [-6.28, 3.42, 11.13], [-4.49, 2.38, 12.68], [-4.49, 4.45, 12.69], [-6.28, 1.02, 15.73], [-6.28, 3.1, 15.75], [-4.49, 2.05, 17.29], [-4.49, 4.6, 18.2], [-6.28, 2.05, 19.15], [-6.28, 4.6, 20.05], [-4.49, 3.56, 21.59], [-4.49, 0.54, 21.61], [-6.28, 2.2, 24.65], [-6.28, 4.28, 24.67], [-4.49, 3.23, 26.21], [-4.48, 0.69, 27.24], [-6.28, 3.24, 28.09], [-6.35, 0.71, 29.03], [-4.55, 4.47, 30.54], [-4.51, 1.93, 30.7], [-2.69, 4.94, 6.83], [-2.7, 1.92, 6.84], [-0.9, 0.88, 8.39], [-0.9, 3.43, 9.29], [-2.69, 0.87, 10.23], [-2.69, 3.42, 11.13], [-0.9, 2.38, 12.68], [-0.9, 4.45, 12.69], [-2.69, 1.02, 15.73], [-2.69, 3.1, 15.75], [-0.9, 2.05, 17.29], [-0.9, 4.6, 18.2], [-2.69, 2.05, 19.15], [-2.69, 4.6, 20.05], [-0.9, 3.56, 21.59], [-0.9, 0.54, 21.61], [-2.69, 2.2, 24.65], [-2.69, 4.28, 24.67], [-0.9, 3.23, 26.21], [-0.96, 0.7, 27.14], [-2.7, 3.24, 28.09], [-2.65, 0.71, 29.07], [-0.73, 4.52, 30.28], [-0.8, 1.95, 30.48], [-9.87, 4.94, 6.83], [-9.88, 1.92, 6.84], [-8.08, 0.88, 8.39], [-8.08, 3.43, 9.29], [-9.88, 0.87, 10.23], [-9.87, 3.42, 11.13], [-8.08, 2.38, 12.68], [-8.08, 4.45, 12.69], [-9.87, 1.02, 15.73], [-9.87, 3.1, 15.75], [-8.08, 2.05, 17.29], [-8.08, 4.6, 18.2], [-9.87, 2.05, 19.15], [-9.87, 4.6, 20.05], [-8.08, 3.56, 21.59], [-8.08, 0.54, 21.61], [-9.87, 2.2, 24.65], [-9.87, 4.28, 24.67], [-8.08, 3.23, 26.21], [-8.03, 0.7, 27.11], [-9.87, 3.24, 27.98], [-9.85, 0.75, 28.88], [-8.22, 4.49, 30.27], [-8.14, 1.97, 30.5], [-0.13, 3.43, 44.24], [-3.59, 0.4, 44.25], [-1.86, 4.46, 44.37], [-0.94, 0.71, 42.93], [-2.78, 3.13, 42.93], [-9.94, 1.92, 43.04], [-3.67, 0.64, 41.46], [-0.05, 3.19, 41.46], [-1.86, 4.47, 41.44], [-2.75, 3.2, 39.94], [-0.97, 0.64, 39.94], [-9.94, 4.47, 39.94], [-3.64, 0.68, 38.47], [-0.08, 3.16, 38.48], [-1.86, 1.92, 38.47], [-0.96, 0.65, 36.99], [-2.75, 3.2, 37.01], [-4.55, 4.46, 37.02], [-0.04, 3.19, 35.45], [-3.68, 0.66, 35.54], [-1.85, 4.49, 35.51], [-0.95, 0.72, 34.01], [-2.76, 3.13, 34.07], [-4.55, 1.91, 33.96], [-3.65, 0.48, 32.62], [-0.23, 3.41, 32.52], [-1.96, 4.5, 32.72], [-5.52, 3.43, 44.24], [-8.98, 0.4, 44.25], [-7.25, 4.46, 44.37], [-6.32, 0.71, 42.93], [-8.17, 3.13, 42.93], [-4.55, 1.92, 43.04], [-9.06, 0.64, 41.46], [-5.43, 3.19, 41.46], [-7.25, 4.47, 41.44], [-8.14, 3.2, 39.94], [-6.36, 0.64, 39.94], [-4.55, 4.47, 39.94], [-9.02, 0.68, 38.47], [-5.47, 3.16, 38.48], [-7.24, 1.92, 38.47], [-6.36, 0.63, 37.01], [-8.15, 3.18, 36.99], [-9.94, 4.46, 36.98], [-5.43, 3.18, 35.52], [-9.07, 0.65, 35.45], [-7.26, 4.44, 35.5], [-6.35, 0.69, 34.07], [-8.16, 3.11, 34.01], [-9.94, 1.92, 33.76], [-8.87, 0.42, 32.48], [-5.45, 3.35, 32.62], [-7.15, 4.42, 32.72]], "relaxed_positions_A": [[-6.28, 4.94, 6.83], [-6.29, 1.92, 6.84], [-4.49, 0.88, 8.39], [-4.49, 3.43, 9.29], [-6.29, 0.87, 10.23], [-6.28, 3.42, 11.13], [-4.49, 2.38, 12.68], [-4.49, 4.45, 12.69], [-6.28, 1.02, 15.73], [-6.28, 3.1, 15.75], [-4.49, 2.05, 17.29], [-4.49, 4.6, 18.2], [-6.28, 2.05, 19.15], [-6.28, 4.6, 20.05], [-4.49, 3.56, 21.59], [-4.49, 0.54, 21.61], [-6.28, 2.2, 24.65], [-6.28, 4.28, 24.67], [-4.49, 3.23, 26.21], [-4.5, 0.69, 27.23], [-6.28, 3.23, 28.09], [-6.35, 0.69, 29.06], [-4.51, 4.48, 30.53], [-4.51, 1.94, 30.68], [-2.69, 4.94, 6.83], [-2.7, 1.92, 6.84], [-0.9, 0.88, 8.39], [-0.9, 3.43, 9.29], [-2.69, 0.87, 10.23], [-2.69, 3.42, 11.13], [-0.9, 2.38, 12.68], [-0.9, 4.45, 12.69], [-2.69, 1.02, 15.73], [-2.69, 3.1, 15.75], [-0.9, 2.05, 17.29], [-0.9, 4.6, 18.2], [-2.69, 2.05, 19.15], [-2.69, 4.6, 20.05], [-0.9, 3.56, 21.59], [-0.9, 0.54, 21.61], [-2.69, 2.2, 24.65], [-2.69, 4.28, 24.67], [-0.9, 3.23, 26.21], [-0.95, 0.7, 27.13], [-2.7, 3.24, 28.07], [-2.65, 0.7, 29.06], [-0.76, 4.5, 30.3], [-0.82, 1.96, 30.5], [-9.87, 4.94, 6.83], [-9.88, 1.92, 6.84], [-8.08, 0.88, 8.39], [-8.08, 3.43, 9.29], [-9.88, 0.87, 10.23], [-9.87, 3.42, 11.13], [-8.08, 2.38, 12.68], [-8.08, 4.45, 12.69], [-9.87, 1.02, 15.73], [-9.87, 3.1, 15.75], [-8.08, 2.05, 17.29], [-8.08, 4.6, 18.2], [-9.87, 2.05, 19.15], [-9.87, 4.6, 20.05], [-8.08, 3.56, 21.59], [-8.08, 0.54, 21.61], [-9.87, 2.2, 24.65], [-9.87, 4.28, 24.67], [-8.08, 3.23, 26.21], [-8.04, 0.69, 27.12], [-9.88, 3.24, 27.99], [-9.87, 0.75, 28.93], [-8.23, 4.48, 30.31], [-8.16, 1.95, 30.51], [-0.12, 3.45, 44.31], [-3.58, 0.41, 44.31], [-1.85, 4.48, 44.44], [-0.93, 0.72, 43.0], [-2.77, 3.14, 42.99], [-9.92, 1.93, 43.11], [-3.66, 0.66, 41.52], [-0.04, 3.21, 41.52], [-1.85, 4.48, 41.51], [-2.74, 3.21, 40.0], [-0.96, 0.65, 40.01], [-9.93, 4.48, 40.01], [-3.62, 0.69, 38.54], [-0.07, 3.18, 38.54], [-1.85, 1.94, 38.54], [-0.95, 0.66, 37.05], [-2.73, 3.22, 37.07], [-4.54, 4.48, 37.07], [-0.02, 3.2, 35.51], [-3.66, 0.67, 35.56], [-1.83, 4.51, 35.55], [-0.94, 0.7, 34.04], [-2.71, 3.15, 34.11], [-4.53, 1.92, 34.0], [-3.61, 0.51, 32.65], [-0.19, 3.45, 32.56], [-1.94, 4.49, 32.75], [-5.5, 3.45, 44.31], [-8.96, 0.41, 44.31], [-7.24, 4.48, 44.44], [-6.31, 0.72, 43.0], [-8.15, 3.14, 42.99], [-4.54, 1.93, 43.11], [-9.05, 0.66, 41.52], [-5.42, 3.21, 41.52], [-7.24, 4.48, 41.51], [-8.13, 3.21, 40.0], [-6.35, 0.65, 40.01], [-4.54, 4.48, 40.01], [-9.01, 0.69, 38.54], [-5.46, 3.18, 38.54], [-7.23, 1.94, 38.54], [-6.36, 0.64, 37.07], [-8.13, 3.21, 37.04], [-9.93, 4.48, 37.03], [-5.41, 3.19, 35.57], [-9.06, 0.67, 35.51], [-7.25, 4.46, 35.55], [-6.36, 0.72, 34.12], [-8.13, 3.16, 34.04], [-9.93, 1.94, 33.82], [-8.86, 0.45, 32.52], [-5.43, 3.39, 32.71], [-7.13, 4.46, 32.76]], "largest_force_eV_per_A": 0.063}, "notes_on_the_results": {"warnings": ["The Fermi level has reached r²SCAN's own conduction band, whose carriers hold it back, so the barriers are less sure. The edges are read just behind the relaxed atoms."]}, "run_times": ["structure search with the learned potential PET-MAD and D3 (126 atoms): 138 s on 16 vCPUs (Intel Xeon).", "r²SCAN+rVV10 potentials and edges of a bulk crystal in our DFT code (8 atoms): 7 s on 16 vCPUs (Intel Xeon).", "HSE06 band edges of a bulk crystal in our DFT code (8 atoms): 13 s on 16 vCPUs (Intel Xeon).", "r²SCAN+rVV10 relaxation of a slab in our DFT code, 3 runs (54 to 126 atoms): 64 to 559 s each on 16 vCPUs (AMD EPYC).", "r²SCAN+rVV10 single point of a slab in our DFT code, 3 runs (54 to 126 atoms): 35 to 358 s each on 16 vCPUs (AMD EPYC)."]}